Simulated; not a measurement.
{"property": "nucleation of a metal on a surface: a small cluster, flat against heaped", "metal": "Al", "atoms": 3, "substrate": "W(110)", "series": ["Al clusters on W(110), by the number of atoms", "Clusters of 3 atoms on W(110), by the metal", "Clusters of 3 Al atoms, by the substrate"], "slab": "The slab was cut from the bulk crystal, and its lowest 48 atoms are held. Its cell has 96 atoms.", "method": "Plane-wave PAW DFT, with a dipole correction, a 3×3 k-mesh and 0.15 eV of Gaussian smearing, from which the energies are extrapolated to none. r²SCAN+rVV10 (cutoff 450 eV) chose the structures. RPBE (420 eV) and PBEsol (420 eV) relaxed those again wherever they give a value, with no wider search. Each of these has its own lattice constant. In the DFT code each final energy had a search for lower electronic states with collinear spins, which doesn't try every magnetic order. There is no spin–orbit, zero-point or thermal term, and no vibrations were calculated. The free atom is in each method's lowest state, which needn't be the real atom's.", "search": "The learned potentials PET-MAD-S v1.6.0 and PET-OMat-S v1.0.0 (with D3) relaxed 200 random, grown and altered starts, and any that split or came within 4.3 Å of its periodic image was dropped. r²SCAN+rVV10 at 450 eV on a 2×2 k-mesh shifted off Γ began to relax 7 of their low structures, and went on with 4, of which 3 had the full settings. A potential also chose some of the relaxations' steps, but every structure here ends on DFT's own forces (at most 0.06 eV/Å, or 0.08 in the other relaxed methods).", "definitions": "A cluster is heaped if an atom sits on top of others, or stands over 1.2 Å above one and clearly further from the slab, so an upright one counts. Any other is called flat, and can be tilted, puckered or even three-dimensional. Either may be a saddle. One under which a bond of the slab has parted counts apart, as reacted. Reactions, alloying and defects weren't searched for. But for their difference, the energies are of the lower of flat and heaped, and a positive binding is a gain.", "known_errors": "This method missed our own marks against measurements. In r²SCAN+rVV10, dimers' binding on metals had a median error of 47% (0.09 eV; always guessing the measured median gives 34%), too strong in 6 of 14, with the right sign in 10 of 11 changes over 0.1 eV. Lone atoms' binding, nearly all on metals, had a median error of 26% (0.53 eV; always guessing the measured median gives 15%), too strong in 21 of 26, with the right sign in 48 of 62 changes over 0.1 eV. Whether the flat cluster of six is the lower gave the observed wetting in 50 of 59 pairs, and wrongly said 'wets' in 9 and 'does not wet' in 0, while guessing that metals alone are wetted gets 50. No nitride, silica or passivated face was among these. A search of twice the effort from another seed, on 25 random pairs of this sort, ended over 0.1 eV lower for 8 of 129 structures and as much higher for 1 (by at most 1.2 eV, or 11% of that one's binding against free atoms). It found 6 forms that the first hadn't, and missed 3. With a denser mesh (and a metal one layer thicker) or a wider sheet, the binding per atom of 12 clusters of four against free atoms moved by at most 0.09 eV (2%). Heaped less flat moved by at most 0.11 eV (10% of its mean size), but for one case whose new search missed the lowest heap, by 2.0 eV.", "energies_eV": {"heaped less flat, for the whole cluster (positive if flat is lower)": {"r²SCAN+rVV10": 2.1, "RPBE": 1.68}, "binding per atom, against lone adatoms": {"r²SCAN+rVV10": 0.25, "RPBE": 0.24, "PBEsol": 0.27}, "binding of the last atom, against a lone adatom": {"r²SCAN+rVV10": 0.39, "RPBE": 0.38, "PBEsol": 0.42}, "energy per atom over the bulk metal": {"r²SCAN+rVV10": -0.8, "RPBE": -0.65, "PBEsol": -0.69}, "binding per atom, against free atoms": {"r²SCAN+rVV10": 4.53, "RPBE": 3.81, "PBEsol": 4.5}}, "agreement_on_the_sign": {"heaped less flat, for the whole cluster (positive if flat is lower)": "all 2 methods agree", "binding per atom, against lone adatoms": "all 3 methods agree"}, "changes_of_form": ["In PBEsol the heaped cluster became flat."], "structures_in_r²SCAN+rVV10": {"surface_cell_ang": [[10.95, -7.74], [7.3, 10.33]], "flat": {"shape": "planar", "raised_atoms": 0, "distances_between_neighbours_ang": [2.65, 2.65, 3.13], "each_atom's_nearest_in_the_slab_ang": ["W 2.60, W 2.60, W 2.84", "W 2.60, W 2.60, W 2.84", "W 2.63, W 2.63, W 2.94"], "heights_over_the_clean_slab's_highest_atom_but_H_ang": [2.01, 2.01, 2.09], "largest_move_of_a_slab_atom_but_H_ang": 0.1, "bader_charge_e": 2.06, "atoms'_Hirshfeld_moments_muB": [0.0, 0.0, 0.0], "moment_of_the_cell_muB": 0.0, "work_function_eV": 4.69, "binding_within_the_cluster_lifted_off_and_frozen_eV": 3.94, "binding_of_that_frozen_cluster_to_the_slab_eV": 9.66, "distance_to_its_periodic_image_ang": 9.5, "atoms_from_its_middle_ang": ["Al 0.32 1.69 -0.03", "Al -1.49 -0.87 -0.03", "Al 1.16 -0.82 0.05"], "nearest_slab_atoms_ang": ["W -0.73 0.51 -2.10", "W -2.60 -2.11 -2.02", "W 1.13 3.15 -2.02", "W 2.06 0.58 -1.98", "W 0.14 -2.13 -1.98", "W 2.91 -2.06 -1.97", "W -1.61 3.10 -1.98", "W -3.46 0.48 -1.98"]}, "heaped": {"shape": "planar", "raised_atoms": 1, "distances_between_neighbours_ang": [2.54, 2.55, 3.13], "each_atom's_nearest_in_the_slab_ang": ["W 2.60, W 2.65, W 2.81", "W 2.57, W 2.65, W 2.89", "W 3.95"], "heights_over_the_clean_slab's_highest_atom_but_H_ang": [2.05, 2.02, 3.91], "largest_move_of_a_slab_atom_but_H_ang": 0.11, "atoms'_Hirshfeld_moments_muB": [0.0, 0.0, 0.0], "moment_of_the_cell_muB": 0.0, "work_function_eV": 4.63, "binding_within_the_cluster_lifted_off_and_frozen_eV": 3.96, "binding_of_that_frozen_cluster_to_the_slab_eV": 7.54, "distance_to_its_periodic_image_ang": 11.0, "atoms_from_its_middle_ang": ["Al 1.57 -0.25 -0.61", "Al -1.57 -0.21 -0.64", "Al 0.00 0.46 1.25"], "nearest_slab_atoms_ang": ["W -2.39 -1.54 -2.68", "W 2.27 1.17 -2.67", "W 0.34 -1.53 -2.59", "W -0.45 1.17 -2.61", "W 3.12 -1.47 -2.61", "W -3.23 1.10 -2.61"]}}, "lone_adatom": {"binding_against_the_free_atom_eV": {"r²SCAN+rVV10": 4.28, "RPBE": 3.57, "PBEsol": 4.24}, "in_r²SCAN+rVV10": {"each_atom's_nearest_in_the_slab_ang": ["W 2.55, W 2.55, W 2.90, W 2.90"], "heights_over_the_clean_slab's_highest_atom_but_H_ang": [1.93], "largest_move_of_a_slab_atom_but_H_ang": 0.08, "bader_charge_e": 0.82, "atoms'_Hirshfeld_moments_muB": [0.0], "moment_of_the_cell_muB": 0.0, "work_function_eV": 4.81}}, "free_atom's_unpaired_electrons": {"r²SCAN+rVV10": 1.0, "RPBE": 1.0, "PBEsol": 1.0}, "bulk_metal_cohesive_energy_eV": {"r²SCAN+rVV10": 3.74, "RPBE": 3.16, "PBEsol": 3.81}, "clean_slab_in_r²SCAN+rVV10": {"work_function_eV": 4.98}, "other_runs": "Those of the lone adatom, the clean slab and the other references are in this pair's record of two atoms, and each smaller cluster's in its own.", "run_times": ["search for a cluster's structures on the learned potential PET-MAD-S v1.6.0 (99 atoms): 543 s on 8 vCPUs (AMD EPYC).", "search for a cluster's structures on the learned potential PET-OMat-S v1.0.0 (99 atoms): 322 s on 8 vCPUs (AMD EPYC).", "r²SCAN+rVV10 points of a first look at a cluster (first steps chosen on PET-MAD-S v1.6.0, corrected to them), in the DFT code, 4 runs (99 atoms): 188 to 262 s each on 8 vCPUs (AMD EPYC, Intel Xeon).", "r²SCAN+rVV10 points of a first look at a cluster (first steps chosen on PET-OMat-S v1.0.0, corrected to them), in the DFT code, 3 runs (99 atoms): 222 to 293 s each on 8 vCPUs (AMD EPYC).", "r²SCAN+rVV10 points that relax a cluster, with the search for lower states (first steps chosen on PET-MAD-S v1.6.0, corrected to them), in the DFT code (99 atoms): 623 s on 32 vCPUs (AMD EPYC).", "r²SCAN+rVV10 points that relax a cluster, with the search for lower states (first steps chosen on PET-OMat-S v1.0.0, corrected to them), in the DFT code, 2 runs (99 atoms): 598 to 677 s each on 32 vCPUs (AMD EPYC, Intel Xeon).", "RPBE points that relax a cluster, with the search for lower states (first steps chosen on PET-MAD-S v1.6.0, corrected to them), in the DFT code (99 atoms): 242 s on 32 vCPUs (AMD EPYC).", "PBEsol points that relax a cluster, with the search for lower states (first steps chosen on PET-MAD-S v1.6.0, corrected to them), in the DFT code (99 atoms): 277 s on 32 vCPUs (Intel Xeon).", "r²SCAN+rVV10 single points of a cluster lifted off its slab, with the search for lower states, in the DFT code, 2 runs (3 atoms): 110 to 201 s each on 8 vCPUs (AMD EPYC).", "RPBE points that relax a cluster, with the search for lower states (first steps chosen on PET-OMat-S v1.0.0, corrected to them), in the DFT code (99 atoms): 253 s on 32 vCPUs (Intel Xeon).", "PBEsol points that relax a cluster, with the search for lower states (first steps chosen on PET-OMat-S v1.0.0, corrected to them), in the DFT code (99 atoms): 450 s on 32 vCPUs (AMD EPYC)."]}